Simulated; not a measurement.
{"film": "amorphous In–Ga oxide (In:Ga = 2:1)", "defect": "an added N₂ molecule", "series": "N₂ molecules in amorphous In–Ga oxide (In:Ga = 2:1), from site to site", "method": "Plane-wave PAW DFT in our DFT code, at the one k-point (¼, ¼, ¼) and at the film's own fixed lattice. r²SCAN found the structures, with the middle of a smooth cutoff at 330 eV in the searches and then at 540 eV. HSE06, DD-PBE0 and HISS are single points at those structures, at 510 eV. DD-PBE0 has 1/ε∞ = 0.259 of exact exchange, by the film's calculated ε∞, and HISS is a double range-separated hybrid. An even number of electrons was relaxed without spin, and then tested for a lower magnetic state in r²SCAN, but not in the hybrids. \"HSE06, relaxed\" is no single point, but has each structure converged again in HSE06. At each charge DFT relaxed starting structures about the site. Where a first round of those gave a form of the wanted sort, with an even number of electrons, a learned potential proposed more. The lowest form of that sort was taken, which needn't be the lowest in the cell. Where hops were searched, it then settled, step by step, into any lower minimum that it reaches with its charge kept, either over less than 0.2 eV or, if that minimum is no hop away, by a way no higher than its lowest hop. The film wasn't annealed about it. Only whole, neutral N₂ was searched. The first starts lay within about 3.5 Å of the chosen O, and were followed wherever they relaxed to. No dispersion correction was added, which would lower a molecule's energy in the film. Its turning and rattling are treated as harmonic vibrations, which is crude in a wide void. A formation energy counts from the free molecule at rest. The edges are from a 2×2×2 mesh through Γ. Electrons that spread over more than a quarter of the atoms are the band's, and give no value. Atoms' charges and spins, lengths and harmonic wavenumbers are r²SCAN's, the last with all but the defect's own atoms held. A free energy adds the ideal gases, those atoms' modes and an O₂'s spin states, less the chosen O's three modes for each O of the film that those atoms include or replace, and no other change in the film's vibrations or edges. To see whether the glass itself had relaxed, each of r²SCAN's forms was undone and relaxed, which can miss a gain. A form one hop away wasn't, and may include one. It's the end of a hop that was recorded, and others may end lower. In, Ga and Zn count as bonded to O, F or N within 2.65, 2.35 and 2.5 Å, and to Cl within 0.35 more. Two anions are bonded within 2.1 Å, or 2.3 with Cl. A metal's count of O leaves out an added O₂. Its bond to O is broken or made if it passes that length by 0.15 Å on both sides. Coordinates are in Å from the middle of the defect's anions, or from the O that has most of a lone hole, as are a form's distances to the chosen site and to other forms. The film's change leaves out any atom that is added or taken out, with its bonds.", "film's_making": "The film is modelled by 8 cubic, periodic and stoichiometric cells of 180 atoms, with no surface and no hydrogen of their own. A learned potential cooled each from a melt, at 10 K/ps from 1,900 to 700 K, at no pressure. r²SCAN relaxed the cells to zero pressure, though a cube keeps a shear stress of about 1 GPa, and aged them: it put a vacancy (neutral, and +2) or a proton at each O, or a hydride beside each metal atom, relaxed, undid that and relaxed again, and kept any form that was over 0.04 eV lower with no O–O or metal–metal bond. A wider search can still find lower ones. A sputtered or ALD film isn't made so, and its structure may differ.", "known_errors": "At 30 sites of ten such defects in three compositions, r²SCAN's search was repeated with up to twice the starts and other random shakes. Of their 55 forms, 51 kept their energy within 0.05 eV. The other four differed by 0.3 to 0.5 eV (20 to 35% of r²SCAN's mean gap), two each way, so a search can miss a lower form. In cells four times as large, relaxed again in r²SCAN at the lower cutoff and with no new search, 55 formation energies moved by 0.13 eV, and 39 levels by 0.12 (root mean squares; both about 9% of that gap). Those of charged added O, of two holes and of two trapped electrons moved by up to 0.5. At the same structures, 16 r²SCAN levels differed in VASP by 0.04 eV, and 47 formation energies by 0.08 (root mean squares; 3 and 6% of that gap).", "lab_check": "No energy or level of this defect in an amorphous film was compared with a measurement, so those and their trends with composition are unchecked.", "cell": {"atoms": "In48 Ga24 O108", "side_Å": 13.19, "film's_density_g/cm³": 6.44}, "site": "cell 3, site 142, an O that was chosen beside its cell's widest void", "cell's_gap_eV": {"r²SCAN": 1.37, "HSE06": 2.39, "DD-PBE0": 3.17, "HISS": 3.37, "HSE06, relaxed": 2.44}, "charges": [{"charge": "0", "starting_structures": "27, of which 2 went to another place or bonding", "it_is": "an N₂ molecule", "bonds": ["N–N at 1.093 Å"], "its_anions": [{"atom": "N", "its_metals_(and_how_many_O_each_has)": "none", "Bader_charge_e": -0.08}, {"atom": "N", "its_metals_(and_how_many_O_each_has)": "none", "Bader_charge_e": -0.02}], "from_the_chosen_site_Å": 2.48, "film's_change": {"furthest_move": "O by 0.72 Å", "move_over_0.5_Å": "2 O", "bonds_broken": "1 Ga–O", "bonds_made": "2 In–O"}, "its_own_atoms'_wavenumbers_cm⁻¹": [2389, 265, 221, 187, 150, 133], "formation_energy_eV": {"r²SCAN": 0.9, "HSE06": 1.26, "DD-PBE0": 1.23, "HISS": 1.03, "HSE06, relaxed": 1.26}, "to_add_for_a_free_energy_eV": {"against": "1 bar of N₂"}}], "note_on_the_runs": "A run of rough relaxations has up to four, with the time of all and the steps of the longest.", "run_times": ["rough r²SCAN relaxations of a search, in our DFT code, 8 runs (180 to 182 atoms): 141 to 1,651 s each on 4 vCPUs (AMD EPYC, Intel Xeon).", "relaxations with a learned potential, and not DFT (182 atoms): 8 s on one shared H100.", "r²SCAN relaxation and single point, in our DFT code, 3 runs (180 to 182 atoms): 201 to 226 s each on 8 vCPUs (AMD EPYC).", "single points in HSE06, DD-PBE0, HISS, with the search for lower states, in our DFT code (182 atoms): 42 s on one H100.", "HSE06 relaxation and single point, in our DFT code (182 atoms): 30 s on one H100.", "r²SCAN force constants by finite differences, in our DFT code, 2 runs (180 to 182 atoms): 342 to 904 s each on 8 vCPUs (Intel Xeon).", "the molecule N₂ in each method, with its modes, in our DFT code (2 atoms): 376 s on 8 vCPUs (Intel Xeon).", "rough r²SCAN relaxations of a search, in our DFT code (180 atoms): 47 s on 8 vCPUs (AMD EPYC).", "single points in HSE06, DD-PBE0, HISS, with the search for lower states, in our DFT code (180 atoms): 2,782 s on 16 vCPUs (Intel Xeon).", "HSE06 relaxation and single point, in our DFT code (180 atoms): 962 s on 16 vCPUs (Intel Xeon).", "single points in r²SCAN, HSE06, DD-PBE0, HISS, with the search for lower states, in our DFT code (180 atoms): 8,134 s on 32 vCPUs (Intel Xeon).", "single points in HSE06, with the search for lower states, in our DFT code (180 atoms): 44 s on one H100."]}